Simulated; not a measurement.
{"material": "Cmcm CaPtO₃(010) on I-42d CuBS₂(110)", "family": "junctions of semiconductors and insulators", "design": {"substrate": "CuBS2", "film": "CaPtO3", "fit": 1}, "method": "One abrupt interface between two stoichiometric slabs in vacuum, at 0 K, with the film strained to the substrate. Indices are on the axes of each space group's standard setting. Each crystal was relaxed beforehand in r²SCAN+rVV10 in VASP. The learned potential PET-MAD ranked its faces and endings, and with D3 chose the arrangement, and but for magnetic metals and some other magnets set the film's thinning and inner displacements and each slab's far face, which DFT holds as they are. r²SCAN+rVV10 in our DFT code (PAW, 480 eV, dipole correction) relaxed up to 6 Å on each side of the interface, and the same atoms of each slab alone, for up to three pairs of endings. The values are those of the pair with the highest work of separation less the cost of its two cuts, which is the potential's less what the bare slabs gain in DFT. Band edges are those of the unstrained bulk crystals in HSE06, plus any spin–orbit shift from r²SCAN in VASP, lined up by the atoms' potentials in each slab's middle, and followed to the interface along any field there.", "check_against_measurements": {"summary": "The valence offsets were compared with published measurements on 103 pairs, whatever face was measured, and the conduction offsets on 40, many of them derived from measured gaps. They were 0.91 and 0.93 eV off (root mean square). Half of the valence offsets were within 0.38 eV, but 19 missed by over 1 eV, and the worst by 3.9 eV. Sorted afterwards, those with a face that is said to be made neutral by a partly filled plane, or with a warning of a field, did no better than predicting no change, and those with a gap of over 6 eV were about 1.2 eV off. The work and the dipole are unchecked. About a fifth of the library was added after this comparison: most of its magnets, ordered alloys and semimetals, every crystal of over 24 atoms, and those with Pr, Nd or a noble gas.", "properties": {"valence offset": {"bar": "missed, with a mean error in a change of 0.92 eV, against a bar of 0.35 and 1.76 for predicting no change", "least_change_taken_as_resolved": "0.95 eV"}, "conduction offset": {"bar": "missed, with a mean error in a change of 0.70 eV, against a bar of 0.35 and 1.42 for predicting no change", "least_change_taken_as_resolved": "0.95 eV"}}}, "known_limit": "Our DFT code often warns that a k-mesh, which is shifted off Γ, lacks the crystal's symmetry. For 107 bulk crystals with that warning, the HSE06 gaps were within 0.1 eV of VASP's. Its effect on the slabs is untested.", "warnings": ["Nothing tests how far the two crystals would react in time, or whether this interface could be grown. Other faces, endings or oxygen contents can give very different values."], "caution": "Some of these results are doubtful; see the notes after them.", "substrate": {"formula": "CuBS2", "space_group": "I-42d", "lattice_lengths_A": [4.974, 4.974, 9.012], "face": "(110)", "cells_in_the_ending": 1, "outer_planes_before_relaxing": "CuBS, S at 0.4 Å, CuBS at 1.9 Å, S at 2.1 Å", "on_the_relaxed_bare_face": "each element's outermost atom lies at a depth of 0.0 Å for S, 0.8 Å for Cu and 1.0 Å for B", "hse06_gap_eV": 2.74, "r2scan_rvv10_gap_without_spin_orbit_coupling_eV": 1.91, "spin_orbit_coupling_included": true, "bare_ionisation_energy_eV": 6.03, "bare_electron_affinity_eV": 3.29}, "film": {"formula": "CaPtO3", "space_group": "Cmcm", "lattice_lengths_A": [3.142, 9.849, 7.357], "face": "(010)", "cells_in_the_ending": 1, "outer_planes_before_relaxing": "O, Pt at 1.3 Å, O at 2.1 Å, O at 2.5 Å (the cut goes through a plane of O₂, and leaves it partly filled, with O)", "on_the_relaxed_bare_face": "each element's outermost atom lies at a depth of 0.0 Å for O, 1.2 Å for Pt and 3.7 Å for Ca", "note": "The lattice lengths are the unstrained crystal's, and the bare levels the strained film's.", "hse06_gap_eV": 3.11, "r2scan_rvv10_gap_without_spin_orbit_coupling_eV": 1.64, "spin_orbit_coupling_included": true, "bare_ionisation_energy_eV": 8.94, "bare_electron_affinity_eV": 5.83}, "fit": "3 cells of CaPtO₃(010) on 2 of CuBS₂(110), with [001] along [1-10], in 63.4 Å² and 238 atoms; the film is strained by −4.4% and −4.4% in the plane and +4.5% along its normal", "values": {"valence_offset_eV": -0.63, "conduction_offset_eV": -0.26, "work_of_separation_J_per_m2": 0.83, "shortest_distance_across_A": 1.43, "interface_dipole_eV": 2.28, "alignment": "staggered (type II), with the lower conduction edge in CaPtO₃ and the higher valence edge in CuBS₂"}, "standard_errors": {"valence_offset_eV": 0.11, "conduction_offset_eV": 0.11, "interface_dipole_eV": 0.11}, "definitions": {"valence_offset_eV": "The film's valence edge less the substrate's.", "conduction_offset_eV": "The film's conduction edge less the substrate's.", "work_of_separation_J_per_m2": "The energy to part the interface into two relaxed slabs, with the film still strained.", "shortest_distance_across_A": "The shortest distance between an atom of the substrate and one of the film.", "interface_dipole_eV": "How far joining raises the film's levels against the substrate's, from where a common vacuum level puts them.", "standard_errors": "Rough allowances for tied endings, a field in a slab, charge in r²SCAN's bands or a semimetal's gap on the k-mesh. They aren't statistical, and leave out the method's own error."}, "search": ["the learned potential PET-MAD, with D3's dispersion, relaxed 32 placings of 3 pairs of endings, and has a work of separation of 0.62 J/m² for this one", "CuBS₂ ends, before relaxing and in one cell of its face, in CuBS, S at 0.4 Å, CuBS at 1.9 Å, S at 2.1 Å", "CaPtO₃ ends, before relaxing and in one cell of its face, in O, Pt at 1.3 Å, O at 2.1 Å, O at 2.5 Å (the cut goes through a plane of O₂, and leaves it partly filled, with O)"], "other_endings": ["in the same DFT with CaPtO₃ ending in Ca, O₂ at 1.2 Å, O at 1.6 Å, Pt₂ at 2.5 Å (the cut goes through a plane of Ca₂, and leaves it partly filled, with Ca), which ranks 0.28 J/m² behind: valence offset +0.43 eV, conduction offset +0.81 eV, dipole −1.27 eV and work of separation 0.73 J/m², with a bare ionisation energy of 4.33 eV for CaPtO₃ and Ca–S nearest across (its joined cell's furthest atom, of B, moved 0.78 Å; less sure, for a field in a slab, next to no gap in the joined cell and states deep in a bare slab's gap)", "in the same DFT with CaPtO₃ ending in Ca, O₂ at 1.2 Å, O at 1.7 Å, Pt₂ at 2.5 Å (the cut goes through a plane of Ca₂, and leaves it partly filled, with Ca), which ranks 0.29 J/m² behind: valence offset +0.86 eV, conduction offset +1.23 eV, dipole −1.83 eV and work of separation 0.66 J/m², with a bare ionisation energy of 3.34 eV for CaPtO₃ and Ca–S nearest across (its joined cell's furthest atom, of B, moved 0.80 Å; less sure, for next to no gap in the joined cell and states deep in a bare slab's gap)"], "bonding": "shortest distance across 1.43 Å (O–B, the film's atom first); contacts within 1.17 times their covalent radii and 0.7 Å of both atoms' shortest: O–B 1.6 per nm² at 1.43 Å, O–Cu 3.2 per nm² at 2.06–2.26 Å, Pt–S 1.6 per nm² at 2.45 Å", "structure": {"cell_A": [[4.329, 5.545, 0.0], [-7.104, 5.545, 0.0], [0.0, 0.0, 60.48]], "symbols": "S Cu B S S Cu B S S Cu B S S Cu B S S Cu B S S Cu B S S Cu B S S Cu B S S Cu B S S Cu B S S Cu B S S Cu B S S Cu B S S Cu B S S Cu B S S Cu B S S Cu B S S Cu B S S Cu B S S Cu B S S Cu B S S Cu B S O Pt O O Ca Ca O O O Pt Pt O O O Ca Ca O O O Pt Pt O O O Ca Ca O O O Pt Pt O O O Ca Ca O O O Pt Pt O O O Ca Ca O O Pt O O Pt O O Ca Ca O O O Pt Pt O O O Ca Ca O O O Pt Pt O O O Ca Ca O O O Pt Pt O O O Ca Ca O O O Pt Pt O O O Ca Ca O O Pt O O Pt O O Ca Ca O O O Pt Pt O O O Ca Ca O O O Pt Pt O O O Ca Ca O O O Pt Pt O O O Ca Ca O O O Pt Pt O O O Ca Ca O O Pt O", "substrate_atoms": 88, "positions_from_the_learned_potential_A": [[-5.33, 6.14, 6.52], [-4.69, 8.1, 7.31], [-6.69, 5.46, 7.45], [-2.68, 9.14, 7.15], [-2.21, 6.33, 8.55], [-4.45, 5.57, 8.55], [-0.67, 2.72, 8.75], [1.16, 3.33, 8.97], [-3.08, 8.84, 10.32], [-2.77, 11.07, 10.52], [-4.94, 8.32, 10.52], [-5.02, 6.39, 10.67], [1.39, 3.61, 12.08], [-0.69, 2.77, 12.27], [-4.25, 5.55, 12.27], [-2.39, 6.09, 12.45], [-5.25, 6.09, 13.84], [2.16, 2.77, 14.03], [0.0, 0.0, 14.03], [-2.86, 9.16, 14.21], [-2.16, 6.39, 15.6], [-4.25, 5.55, 15.79], [-0.69, 2.77, 15.79], [1.16, 3.32, 15.97], [-3.08, 8.86, 17.36], [0.0, 0.0, 17.54], [2.16, 2.77, 17.54], [-5.02, 6.39, 17.73], [1.39, 3.61, 19.12], [-0.69, 2.77, 19.3], [-4.25, 5.55, 19.3], [-2.39, 6.09, 19.49], [-5.25, 6.08, 20.89], [-4.91, 8.31, 21.03], [-2.78, 11.08, 21.06], [-2.83, 9.16, 21.24], [-2.17, 6.41, 22.58], [1.45, 5.64, 22.93], [-0.72, 2.75, 22.82], [1.13, 3.41, 22.91], [-3.08, 8.77, 24.35], [-6.82, 5.45, 24.42], [-4.78, 8.08, 23.97], [-4.96, 6.61, 24.88], [0.38, 6.14, 6.52], [1.02, 8.1, 7.31], [-0.97, 5.46, 7.45], [-1.3, 3.59, 7.15], [-0.82, 0.78, 8.55], [1.27, 5.57, 8.55], [-2.05, 8.27, 8.75], [-0.23, 8.87, 8.97], [-1.69, 3.3, 10.32], [-1.38, 5.52, 10.52], [-3.55, 2.78, 10.52], [0.7, 6.39, 10.67], [-4.33, 3.61, 12.08], [-2.08, 8.32, 12.27], [1.47, 5.55, 12.27], [3.33, 6.09, 12.45], [0.47, 6.09, 13.84], [-3.55, 2.77, 14.03], [-1.39, 5.55, 14.03], [-1.47, 3.61, 14.21], [-0.77, 0.84, 15.6], [1.47, 5.55, 15.79], [-2.08, 8.32, 15.79], [-0.23, 8.86, 15.97], [-1.7, 3.32, 17.36], [-1.39, 5.55, 17.54], [-3.55, 2.77, 17.54], [0.7, 6.39, 17.73], [-4.33, 3.61, 19.12], [-2.08, 8.32, 19.3], [1.47, 5.55, 19.3], [3.33, 6.09, 19.49], [0.46, 6.1, 20.88], [0.73, 8.32, 21.12], [-1.39, 5.53, 21.05], [-1.5, 3.6, 21.23], [-0.77, 0.81, 22.65], [-4.29, 5.66, 22.94], [-2.02, 8.34, 22.81], [-0.21, 8.92, 23.12], [-1.63, 3.16, 24.42], [-1.38, 5.32, 24.3], [0.78, 8.13, 24.66], [0.5, 6.24, 24.93], [-3.12, 6.11, 53.96], [-2.06, 5.04, 52.76], [-1.01, 6.36, 51.75], [-1.27, 3.6, 51.44], [-3.21, 3.55, 50.22], [0.02, 5.24, 50.18], [-0.23, 7.36, 49.02], [-1.98, 5.12, 48.92], [-2.1, 2.53, 48.56], [-1.02, 3.91, 47.63], [1.14, 6.69, 47.67], [0.06, 5.3, 46.75], [0.18, 7.89, 46.34], [-2.42, 4.55, 46.34], [-4.47, 4.37, 45.11], [-1.12, 6.22, 45.06], [0.93, 6.4, 43.83], [-0.8, 4.19, 43.83], [-3.29, 3.45, 43.42], [-2.21, 4.84, 42.51], [-0.04, 7.61, 42.52], [-1.12, 6.22, 41.61], [1.36, 6.97, 41.2], [-1.24, 3.63, 41.2], [-3.29, 3.45, 39.96], [0.06, 5.3, 39.92], [-0.26, 7.33, 38.69], [-1.99, 5.12, 38.69], [-2.1, 2.53, 38.27], [-1.02, 3.91, 37.37], [1.14, 6.68, 37.37], [0.06, 5.3, 36.47], [0.18, 7.89, 36.06], [-2.42, 4.55, 36.05], [-4.47, 4.37, 34.82], [-1.12, 6.22, 34.78], [0.93, 6.4, 33.54], [-0.8, 4.19, 33.54], [-3.29, 3.45, 33.13], [-2.2, 4.84, 32.22], [-0.04, 7.6, 32.25], [-1.12, 6.22, 31.31], [-1.01, 8.79, 30.95], [-3.58, 5.51, 30.87], [-3.32, 3.38, 29.74], [0.11, 5.39, 29.62], [-0.34, 7.24, 28.26], [-4.34, 4.52, 28.19], [1.41, 7.03, 27.07], [-3.69, 3.11, 26.0], [1.61, 2.41, 53.96], [-4.42, 6.89, 52.76], [-3.38, 8.21, 51.75], [-3.64, 5.45, 51.44], [-5.57, 5.4, 50.22], [-2.35, 7.09, 50.18], [-2.6, 9.21, 49.02], [-4.35, 6.97, 48.92], [-4.47, 4.38, 48.56], [-3.39, 5.76, 47.63], [-1.22, 8.54, 47.67], [-2.31, 7.15, 46.75], [-2.19, 9.74, 46.34], [-4.79, 6.4, 46.34], [0.26, 0.68, 45.11], [-3.49, 8.07, 45.06], [-1.44, 8.25, 43.83], [-3.17, 6.04, 43.83], [-5.66, 5.3, 43.42], [-4.57, 6.69, 42.51], [-2.41, 9.46, 42.52], [-3.49, 8.07, 41.61], [-1.01, 8.82, 41.2], [-3.61, 5.48, 41.2], [-5.66, 5.3, 39.96], [-2.31, 7.15, 39.92], [-2.63, 9.17, 38.69], [-4.36, 6.97, 38.69], [-4.47, 4.38, 38.27], [-3.39, 5.76, 37.37], [-1.22, 8.53, 37.37], [-2.31, 7.15, 36.47], [-2.19, 9.74, 36.06], [-4.79, 6.4, 36.05], [0.26, 0.68, 34.82], [-3.49, 8.07, 34.78], [-1.44, 8.25, 33.54], [-3.17, 6.04, 33.54], [-5.66, 5.3, 33.13], [-4.57, 6.69, 32.22], [-2.41, 9.45, 32.24], [-3.5, 8.08, 31.3], [3.72, 5.1, 30.93], [1.16, 1.82, 30.89], [-5.67, 5.26, 29.78], [-2.23, 7.23, 29.66], [-2.64, 9.1, 28.38], [0.59, 1.05, 28.3], [-1.07, 8.82, 27.12], [-6.09, 4.87, 26.23], [-0.75, 4.26, 53.96], [0.31, 3.19, 52.76], [1.36, 4.51, 51.75], [1.1, 1.75, 51.44], [-0.84, 1.71, 50.22], [2.38, 3.39, 50.18], [2.13, 5.51, 49.02], [0.39, 3.27, 48.92], [0.27, 0.68, 48.56], [1.35, 2.06, 47.63], [3.51, 4.84, 47.67], [2.43, 3.45, 46.75], [2.54, 6.04, 46.34], [-0.06, 2.71, 46.34], [-2.1, 2.53, 45.11], [1.24, 4.37, 45.06], [3.29, 4.55, 43.83], [1.56, 2.35, 43.83], [-0.92, 1.6, 43.42], [0.16, 2.99, 42.51], [2.33, 5.76, 42.52], [1.25, 4.38, 41.61], [3.73, 5.12, 41.2], [1.13, 1.78, 41.2], [-0.92, 1.6, 39.96], [2.43, 3.45, 39.92], [2.11, 5.48, 38.69], [0.38, 3.27, 38.69], [0.26, 0.68, 38.27], [1.35, 2.06, 37.37], [3.51, 4.84, 37.37], [2.43, 3.45, 36.47], [2.54, 6.04, 36.06], [-0.06, 2.71, 36.05], [-2.1, 2.53, 34.82], [1.24, 4.37, 34.78], [3.29, 4.55, 33.54], [1.56, 2.35, 33.54], [-0.92, 1.6, 33.13], [0.17, 3.0, 32.22], [2.32, 5.75, 32.24], [1.24, 4.38, 31.29], [1.35, 6.95, 30.94], [-1.22, 3.67, 30.89], [-0.94, 1.58, 29.77], [2.47, 3.52, 29.64], [2.0, 5.48, 28.3], [-1.93, 2.73, 28.27], [3.79, 5.26, 27.33], [-1.22, 1.04, 26.13]], "relaxed_positions_A": [[-5.33, 6.14, 6.52], [-4.69, 8.1, 7.31], [-6.69, 5.46, 7.45], [-2.68, 9.14, 7.15], [-2.21, 6.33, 8.55], [-4.45, 5.57, 8.55], [-0.67, 2.72, 8.75], [1.16, 3.33, 8.97], [-3.08, 8.84, 10.32], [-2.77, 11.07, 10.52], [-4.94, 8.32, 10.52], [-5.02, 6.39, 10.67], [1.39, 3.61, 12.08], [-0.69, 2.77, 12.27], [-4.25, 5.55, 12.27], [-2.39, 6.09, 12.45], [-5.25, 6.09, 13.84], [2.16, 2.77, 14.03], [0.0, 0.0, 14.03], [-2.86, 9.16, 14.21], [-2.16, 6.39, 15.6], [-4.25, 5.55, 15.79], [-0.69, 2.77, 15.79], [1.16, 3.32, 15.97], [-3.08, 8.86, 17.36], [0.0, 0.0, 17.54], [2.16, 2.77, 17.54], [-5.02, 6.39, 17.73], [1.39, 3.61, 19.12], [-0.69, 2.77, 19.3], [-4.25, 5.55, 19.3], [-2.39, 6.09, 19.49], [-5.24, 6.07, 20.9], [-4.91, 8.29, 21.01], [-2.78, 11.06, 21.06], [-2.84, 9.14, 21.22], [-2.2, 6.39, 22.6], [1.44, 5.62, 22.92], [-0.75, 2.74, 22.81], [1.08, 3.39, 22.86], [-3.16, 8.75, 24.32], [-6.95, 5.42, 24.56], [-4.85, 8.05, 23.92], [-5.09, 6.61, 24.89], [0.38, 6.14, 6.52], [1.02, 8.1, 7.31], [-0.97, 5.46, 7.45], [-1.3, 3.59, 7.15], [-0.82, 0.78, 8.55], [1.27, 5.57, 8.55], [-2.05, 8.27, 8.75], [-0.23, 8.87, 8.97], [-1.69, 3.3, 10.32], [-1.38, 5.52, 10.52], [-3.55, 2.78, 10.52], [0.7, 6.39, 10.67], [-4.33, 3.61, 12.08], [-2.08, 8.32, 12.27], [1.47, 5.55, 12.27], [3.33, 6.09, 12.45], [0.47, 6.09, 13.84], [-3.55, 2.77, 14.03], [-1.39, 5.55, 14.03], [-1.47, 3.61, 14.21], [-0.77, 0.84, 15.6], [1.47, 5.55, 15.79], [-2.08, 8.32, 15.79], [-0.23, 8.86, 15.97], [-1.7, 3.32, 17.36], [-1.39, 5.55, 17.54], [-3.55, 2.77, 17.54], [0.7, 6.39, 17.73], [-4.33, 3.61, 19.12], [-2.08, 8.32, 19.3], [1.47, 5.55, 19.3], [3.33, 6.09, 19.49], [0.45, 6.1, 20.9], [0.7, 8.32, 21.14], [-1.41, 5.52, 21.06], [-1.53, 3.58, 21.22], [-0.78, 0.78, 22.65], [-4.32, 5.64, 23.02], [-2.05, 8.33, 22.81], [-0.24, 8.91, 23.14], [-1.66, 3.13, 24.41], [-1.43, 5.31, 24.36], [0.75, 8.09, 24.68], [0.48, 6.2, 24.91], [-3.04, 6.14, 54.0], [-1.98, 5.07, 52.8], [-0.93, 6.39, 51.8], [-1.19, 3.63, 51.48], [-3.13, 3.59, 50.26], [0.1, 5.27, 50.23], [-0.15, 7.4, 49.06], [-1.9, 5.15, 48.97], [-2.02, 2.57, 48.6], [-0.94, 3.95, 47.68], [1.23, 6.72, 47.71], [0.14, 5.33, 46.8], [0.26, 7.92, 46.39], [-2.34, 4.59, 46.38], [-4.39, 4.41, 45.15], [-1.04, 6.26, 45.11], [1.01, 6.44, 43.87], [-0.72, 4.23, 43.87], [-3.21, 3.49, 43.46], [-2.13, 4.87, 42.55], [0.04, 7.64, 42.56], [-1.04, 6.26, 41.65], [1.44, 7.0, 41.24], [-1.16, 3.66, 41.24], [-3.21, 3.48, 40.01], [0.14, 5.33, 39.96], [-0.18, 7.36, 38.73], [-1.91, 5.15, 38.73], [-2.02, 2.56, 38.31], [-0.94, 3.95, 37.41], [1.22, 6.72, 37.41], [0.14, 5.33, 36.51], [0.26, 7.92, 36.1], [-2.34, 4.59, 36.1], [-4.39, 4.41, 34.86], [-1.04, 6.26, 34.82], [1.01, 6.44, 33.59], [-0.72, 4.23, 33.58], [-3.21, 3.49, 33.17], [-2.12, 4.87, 32.27], [0.03, 7.65, 32.26], [-1.07, 6.27, 31.34], [-0.92, 8.84, 30.96], [-3.55, 5.49, 31.06], [-3.24, 3.56, 29.57], [0.15, 5.43, 29.68], [-0.2, 7.29, 28.27], [-3.5, 5.55, 28.63], [1.43, 6.95, 27.04], [-3.7, 3.04, 26.01], [1.69, 2.44, 54.0], [-4.34, 6.92, 52.8], [-3.3, 8.24, 51.8], [-3.56, 5.48, 51.48], [-5.49, 5.44, 50.26], [-2.27, 7.12, 50.23], [-2.52, 9.24, 49.06], [-4.27, 7.0, 48.97], [-4.39, 4.41, 48.6], [-3.31, 5.79, 47.68], [-1.14, 8.57, 47.71], [-2.23, 7.18, 46.8], [-2.11, 9.77, 46.39], [-4.71, 6.44, 46.38], [0.34, 0.71, 45.15], [-3.41, 8.1, 45.11], [-1.36, 8.28, 43.87], [-3.09, 6.08, 43.87], [-5.58, 5.33, 43.46], [-4.49, 6.72, 42.55], [-2.33, 9.49, 42.56], [-3.41, 8.11, 41.65], [-0.93, 8.85, 41.24], [-3.53, 5.51, 41.24], [-5.58, 5.33, 40.01], [-2.23, 7.18, 39.96], [-2.55, 9.21, 38.73], [-4.28, 7.0, 38.73], [-4.39, 4.41, 38.31], [-3.31, 5.8, 37.41], [-1.14, 8.57, 37.41], [-2.23, 7.18, 36.51], [-2.11, 9.77, 36.1], [-4.71, 6.44, 36.1], [0.34, 0.71, 34.86], [-3.41, 8.1, 34.82], [-1.36, 8.28, 33.59], [-3.09, 6.08, 33.58], [-5.58, 5.33, 33.17], [-4.49, 6.72, 32.28], [-2.32, 9.48, 32.26], [-3.39, 8.08, 31.34], [3.81, 5.14, 30.96], [1.23, 1.84, 30.92], [-5.46, 5.3, 29.66], [-2.28, 7.08, 29.53], [-2.56, 9.13, 28.49], [0.48, 0.89, 28.25], [-1.05, 8.74, 27.18], [-6.05, 4.77, 26.29], [-0.67, 4.29, 54.0], [0.39, 3.22, 52.8], [1.44, 4.55, 51.8], [1.18, 1.78, 51.48], [-0.76, 1.74, 50.26], [2.46, 3.42, 50.23], [2.21, 5.55, 49.06], [0.47, 3.3, 48.97], [0.35, 0.72, 48.6], [1.43, 2.1, 47.68], [3.59, 4.87, 47.71], [2.51, 3.48, 46.8], [2.62, 6.08, 46.39], [0.02, 2.74, 46.38], [-2.02, 2.56, 45.15], [1.32, 4.41, 45.11], [3.37, 4.59, 43.87], [1.64, 2.38, 43.87], [-0.84, 1.64, 43.46], [0.24, 3.02, 42.55], [2.41, 5.79, 42.56], [1.33, 4.41, 41.65], [3.81, 5.15, 41.24], [1.21, 1.81, 41.24], [-0.84, 1.64, 40.01], [2.51, 3.48, 39.96], [2.19, 5.51, 38.73], [0.46, 3.3, 38.73], [0.34, 0.71, 38.31], [1.43, 2.1, 37.41], [3.59, 4.87, 37.41], [2.51, 3.48, 36.51], [2.62, 6.08, 36.1], [0.02, 2.74, 36.1], [-2.02, 2.56, 34.86], [1.32, 4.41, 34.82], [3.37, 4.59, 33.59], [1.64, 2.38, 33.58], [-0.84, 1.64, 33.17], [0.24, 3.03, 32.26], [2.4, 5.79, 32.27], [1.32, 4.42, 31.33], [1.43, 7.0, 30.96], [-1.15, 3.69, 30.92], [-0.88, 1.6, 29.82], [2.59, 3.52, 29.71], [2.0, 5.41, 28.27], [-1.89, 2.61, 28.22], [3.77, 5.11, 27.31], [-1.23, 0.86, 26.05]], "largest_force_eV_per_A": 0.031}, "notes_on_the_results": {"warnings": ["The slab of CaPtO₃ carries a field, by which its levels are put 0.75 eV higher at the interface than in its middle. The values are less sure for that.", "Alone, the slab of CaPtO₃ has states deep in its gap, as a face that isn't fully reconstructed does. Its bare levels, the dipole and the work may therefore be far from a real surface's, and so may the line-up where the crystals hardly bond.", "The joined cell has next to no gap in r²SCAN, so the offsets depend on how the states there are filled.", "The joined cell has rearranged, moving an atom of O in CaPtO₃ by 1.6 Å, and another search could end elsewhere."]}, "run_times": ["structure search with the learned potential PET-MAD and D3 (238 atoms): 760 s on 16 vCPUs (AMD EPYC).", "r²SCAN+rVV10 potentials and edges of a bulk crystal in our DFT code, 2 runs (8 to 10 atoms): 5 s each on 16 vCPUs (AMD EPYC).", "HSE06 band edges of a bulk crystal in our DFT code, 2 runs (8 to 10 atoms): 6 to 9 s each on 16 vCPUs (AMD EPYC).", "r²SCAN+rVV10 relaxation of a slab in our DFT code, 5 runs (88 to 238 atoms): 56 to 2,463 s each on 16 vCPUs (Intel Xeon).", "r²SCAN+rVV10 single point of a slab in our DFT code, 3 runs (238 atoms): 449 to 1,028 s each on 60 vCPUs (Intel Xeon).", "r²SCAN+rVV10 single point of a slab in our DFT code, 2 runs (88 to 150 atoms): 56 to 369 s each on 16 vCPUs (AMD EPYC, Intel Xeon).", "r²SCAN+rVV10 relaxation of a slab in our DFT code, 2 runs (150 atoms): 643 to 1,380 s each on 16 vCPUs (Intel Xeon).", "r²SCAN+rVV10 single point of a slab in our DFT code, 2 runs (150 atoms): 1,395 to 1,795 s each on 16 vCPUs (Intel Xeon)."]}